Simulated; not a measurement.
{"material": "P6₃/mmc Zn(0001) on P3₁21 AlPO₄(0001)", "family": "metals on semiconductors and insulators", "design": {"substrate": "AlPO4", "film": "Zn", "fit": 1}, "method": "One abrupt interface between two stoichiometric slabs in vacuum, at 0 K, with the film strained to the substrate. Indices are on the axes of each space group's standard setting. Each crystal was relaxed beforehand in r²SCAN+rVV10 in VASP. The learned potential PET-MAD ranked its faces and endings, and with D3 chose the arrangement, and but for magnetic metals and some other magnets set the film's thinning and inner displacements and each slab's far face, which DFT holds as they are. r²SCAN+rVV10 in our DFT code (PAW, 480 eV, dipole correction) relaxed up to 6 Å on each side of the interface, and the same atoms of each slab alone, for up to three pairs of endings. The values are those of the pair with the highest work of separation less the cost of its two cuts, which is the potential's less what the bare slabs gain in DFT. Band edges are those of the unstrained bulk crystals in HSE06, plus any spin–orbit shift from r²SCAN in VASP, lined up by the atoms' potentials in each slab's middle, and followed to the interface along any field there.", "check_against_measurements": {"summary": "The barriers were compared with published measurements on 249 pairs, whatever face was measured and with a pair's two barriers related by its measured gap, and were 0.45 eV off for electrons and 0.53 for holes (root mean square), with the largest misses on wide gaps. Their differences between two substrates under one metal beat predicting none, though for electrons only narrowly without the gaps of over 5 eV, but those between two metals on one substrate didn't: they were 0.44 eV off against 0.38, though 70% of those measured at 0.2 eV or more had the right sign. The works were compared with those of 62 pairs, mostly from liquid drops on ceramics or glass and then raised by 28% (the median by which the solid metals' calculated surface energies exceed their liquids' measured surface tensions), and were 0.76 J/m² too high on average, most of all on nitrides, SiC and diamond, and their differences were worse than predicting none (1.04 against 0.54 J/m²). The dipole is unchecked. Where two metals' barriers were calculated to differ by 0.65 eV or more, the measured difference was typically a third of that, so a ranking of metals is the calculation's, and may not hold in real contacts. The 25 electron barriers that were calculated at 0.6 eV or less, with 1.5 eV or more for holes, were 0.5 eV too low on average. About a fifth of the library was added after this comparison: most of its magnets, ordered alloys and semimetals, every crystal of over 24 atoms, and those with Pr, Nd or a noble gas. Eleven electron barriers with those metals, seven of them Cr's, were then 0.77 eV off, or 0.43 without Cr on BN, which was 2.2 eV too low. Three more were stopped unfinished.", "properties": {"electron barrier": {"bar": "missed, with an error in a change of substrate of 0.63 eV, against a bar of 0.40 and 1.31 for predicting no change", "least_change_taken_as_resolved": "0.65 eV"}, "hole barrier": {"bar": "missed, with an error in a change of substrate of 0.80 eV, against a bar of 0.40 and 1.71 for predicting no change", "least_change_taken_as_resolved": "0.8 eV"}}, "failed": {"a barrier's change between two metals on one substrate": "an error of 0.44 eV, against a bar of 0.40 and 0.38 for predicting no change", "work of separation": "an error in a change of 1.04 J/m², against a bar of 0.45 and 0.54 for predicting no change"}}, "warnings": ["Nothing tests how far the two crystals would react in time, or whether this interface could be grown. Other faces, endings or oxygen contents can give very different values."], "caution": "Some of these results are doubtful; see the notes after them.", "substrate": {"formula": "AlPO4", "space_group": "P3_121", "lattice_lengths_A": [4.892, 4.892, 10.883], "face": "(0001)", "cells_in_the_ending": 2, "outer_planes_before_relaxing": "Al, O₂ at 0.7 Å, O₂ at 1.3 Å, P₂ at 1.8 Å", "on_the_relaxed_bare_face": "each element's outermost atom lies at a depth of 0.0 Å for O, 0.7 Å for Al and 1.2 Å for P", "hse06_gap_eV": 7.84, "r2scan_rvv10_gap_without_spin_orbit_coupling_eV": 6.56, "spin_orbit_coupling_included": false, "bare_ionisation_energy_eV": 9.26, "bare_electron_affinity_eV": 1.42}, "film": {"formula": "Zn", "space_group": "P6_3/mmc", "lattice_lengths_A": [2.628, 2.628, 4.727], "face": "(0001)", "cells_in_the_ending": 1, "outer_planes_before_relaxing": "Zn, Zn at 2.4 Å", "note": "The lattice lengths are the unstrained crystal's, and the bare levels the strained film's.", "bare_work_function_eV": 4.46}, "fit": "13 cells of Zn(0001) on 4 of AlPO₄(0001), with [2-750] along [11-20], in 82.9 Å² and 209 atoms; the film is strained by +3.3% and +3.3% in the plane and −7.0% along its normal", "values": {"electron_barrier_eV": 3.3, "hole_barrier_eV": 4.55, "work_of_separation_J_per_m2": 0.65, "shortest_distance_across_A": 1.93, "interface_dipole_eV": -0.26}, "standard_errors": {}, "definitions": {"electron_barrier_eV": "The substrate's conduction edge less the Fermi level.", "hole_barrier_eV": "The Fermi level less the substrate's valence edge.", "work_of_separation_J_per_m2": "The energy to part the interface into two relaxed slabs, with the film still strained.", "shortest_distance_across_A": "The shortest distance between an atom of the substrate and one of the film.", "interface_dipole_eV": "How far joining raises the film's levels against the substrate's, from where a common vacuum level puts them."}, "search": ["the learned potential PET-MAD, with D3's dispersion, relaxed 32 placings, and has a work of separation of 0.79 J/m² for this one", "AlPO₄(0001) is made neutral by a partly filled outer plane, and ends, before relaxing and in 2 cells of its face, in Al, O₂ at 0.7 Å, O₂ at 1.3 Å, P₂ at 1.8 Å", "Zn ends, before relaxing and in one cell of its face, in Zn, Zn at 2.4 Å"], "other_endings": [], "bonding": "shortest distance across 1.93 Å (Zn–O, the film's atom first); contacts within 1.17 times their covalent radii and 0.7 Å of both atoms' shortest: Zn–O 4.8 per nm² at 1.93–2.10 Å, Zn–Al 4.8 per nm² at 2.51–2.74 Å", "structure": {"cell_A": [[-9.784, 0.0, 0.0], [4.892, -8.473, 0.0], [0.0, 0.0, 46.08]], "symbols": "Al O O O O P P O O O O Al Al O O O O P P O O O O Al Al O O O O P P O O O O Al Al O O O O P P O O O O Al Al O O O O P P O O O O Al Al O O O O P P O O O O Al Al O O O O P P O O O O Al Al O O O O P P O O O O Al Al O O O O P P O O O O Al Al O O O O P P O O O O Al Al O O O O P P O O O O Al Al O O O O P P O O O O Al Zn Zn Zn Zn Zn Zn Zn Zn Zn Zn Zn Zn Zn Zn Zn Zn Zn Zn Zn Zn Zn Zn Zn Zn Zn Zn Zn Zn Zn Zn Zn Zn Zn Zn Zn Zn Zn Zn Zn Zn Zn Zn Zn Zn Zn Zn Zn Zn Zn Zn Zn Zn Zn Zn Zn Zn Zn Zn Zn Zn Zn Zn Zn Zn Zn", "substrate_atoms": 144, "positions_from_the_learned_potential_A": [[1.74, -3.34, 8.37], [0.48, -3.97, 7.28], [-4.81, -4.04, 7.02], [-1.26, -5.64, 8.38], [-5.96, -5.86, 8.41], [-0.47, -4.42, 8.44], [-5.18, -4.5, 8.35], [-1.17, -3.16, 8.98], [-3.87, -7.63, 8.98], [0.85, -4.55, 9.51], [-4.12, -4.65, 9.47], [-1.2, -1.93, 10.2], [-3.58, -6.18, 10.16], [0.33, -1.72, 11.0], [-2.1, -5.99, 10.99], [-2.23, -2.43, 11.5], [-4.7, -6.68, 11.43], [1.26, -2.26, 12.07], [-3.62, -2.27, 12.08], [0.79, -3.62, 12.61], [-4.1, -3.62, 12.61], [-1.15, -5.51, 13.24], [-6.05, -5.51, 13.24], [-0.19, -4.24, 13.91], [-5.08, -4.24, 13.91], [-1.15, -2.96, 14.58], [-3.6, -7.2, 14.58], [0.79, -4.85, 15.21], [-4.1, -4.85, 15.21], [-1.13, -1.95, 15.72], [-3.57, -6.19, 15.72], [0.29, -1.74, 16.23], [-2.15, -5.98, 16.23], [-1.99, -2.48, 16.87], [-4.43, -6.72, 16.87], [1.32, -2.28, 17.54], [-3.57, -2.28, 17.54], [0.7, -3.76, 18.2], [-4.2, -3.76, 18.2], [-1.08, -5.36, 18.84], [-5.98, -5.36, 18.84], [-0.19, -4.24, 19.35], [-5.08, -4.24, 19.35], [-1.08, -3.11, 19.86], [-3.53, -7.35, 19.86], [0.7, -4.72, 20.49], [-4.2, -4.72, 20.49], [-1.13, -1.95, 21.16], [-3.57, -6.19, 21.16], [0.46, -1.76, 21.83], [-1.99, -5.99, 21.83], [-2.15, -2.49, 22.47], [-4.6, -6.73, 22.47], [1.32, -2.29, 22.97], [-3.57, -2.29, 22.97], [0.82, -3.64, 23.5], [-4.12, -3.62, 23.5], [-1.17, -5.47, 24.11], [-6.07, -5.51, 24.13], [-0.19, -4.22, 24.79], [-5.13, -4.2, 24.78], [-1.14, -2.87, 25.35], [-3.88, -7.31, 25.52], [0.66, -4.9, 26.16], [-4.13, -4.86, 26.08], [-1.0, -1.86, 26.49], [-3.71, -6.23, 26.6], [0.43, -1.69, 26.94], [-2.19, -6.22, 26.95], [-1.84, -2.4, 27.68], [-4.46, -6.57, 27.9], [-3.41, -2.15, 28.34], [4.19, -7.57, 8.37], [2.93, -8.21, 7.28], [-2.36, -8.27, 7.02], [-3.71, -1.41, 8.38], [-8.4, -1.63, 8.41], [-2.92, -0.18, 8.44], [-7.62, -0.27, 8.35], [1.28, -7.39, 8.98], [-6.31, -3.4, 8.98], [-1.59, -0.31, 9.51], [-6.57, -0.41, 9.47], [1.24, -6.17, 10.2], [-6.03, -1.94, 10.16], [2.77, -5.96, 11.0], [-4.55, -1.75, 10.99], [0.22, -6.67, 11.5], [-7.14, -2.45, 11.43], [3.71, -6.5, 12.07], [-1.18, -6.51, 12.08], [3.24, -7.86, 12.61], [-1.66, -7.86, 12.61], [-3.6, -1.27, 13.24], [-8.49, -1.27, 13.24], [-2.63, 0.0, 13.91], [-7.53, 0.0, 13.91], [1.29, -7.2, 14.58], [-6.05, -2.96, 14.58], [-1.66, -0.62, 15.21], [-6.55, -0.62, 15.21], [1.32, -6.19, 15.72], [-6.02, -1.95, 15.72], [2.74, -5.98, 16.23], [-4.6, -1.74, 16.23], [0.46, -6.72, 16.87], [-6.88, -2.48, 16.87], [3.76, -6.52, 17.54], [-1.13, -6.52, 17.54], [3.14, -7.99, 18.2], [-1.75, -7.99, 18.2], [-3.53, -1.12, 18.84], [-8.42, -1.12, 18.84], [-2.64, -0.0, 19.35], [-7.53, -0.0, 19.35], [1.36, -7.35, 19.86], [-5.98, -3.11, 19.86], [-1.75, -0.48, 20.49], [-6.64, -0.48, 20.49], [1.32, -6.19, 21.16], [-6.02, -1.95, 21.16], [2.9, -5.99, 21.83], [-4.43, -1.76, 21.83], [0.29, -6.73, 22.47], [-7.04, -2.49, 22.47], [-6.02, -6.52, 22.97], [-1.13, -6.5, 22.99], [3.26, -7.87, 23.45], [-1.67, -7.81, 23.59], [-3.61, -1.28, 24.13], [-8.47, -1.3, 24.15], [2.26, -8.46, 24.73], [-2.73, -8.44, 24.83], [1.24, -7.16, 25.27], [-6.07, -2.83, 25.44], [-1.63, -0.53, 26.06], [-6.53, -0.46, 26.31], [1.27, -6.26, 26.51], [-5.99, -1.95, 26.68], [2.65, -6.09, 27.08], [-4.51, -1.71, 27.05], [0.36, -6.99, 27.57], [-6.74, -2.47, 27.87], [-1.29, -7.55, 27.67], [-4.97, -1.35, 39.06], [-0.45, -8.3, 36.78], [-4.97, -1.35, 34.59], [-0.5, -8.27, 32.4], [-4.56, -1.05, 30.35], [-3.09, -3.31, 39.06], [-3.46, -1.79, 36.78], [-3.08, -3.31, 34.59], [-3.42, -1.85, 32.49], [-3.24, -3.54, 30.4], [-2.34, -0.7, 39.06], [2.18, -7.65, 36.78], [-2.33, -0.7, 34.59], [2.08, -7.65, 32.46], [-2.09, -0.25, 30.16], [-1.21, -5.26, 39.06], [-1.58, -3.74, 36.78], [-1.2, -5.26, 34.59], [-1.58, -3.77, 32.42], [-1.18, -5.26, 30.19], [-0.45, -2.65, 39.06], [-0.83, -1.13, 36.78], [-0.45, -2.65, 34.59], [-0.79, -0.96, 32.4], [-0.63, -2.65, 30.25], [-9.49, -0.05, 39.06], [-4.97, -7.0, 36.78], [-9.48, -0.05, 34.59], [-5.57, -6.8, 31.32], [-9.26, -0.33, 30.17], [0.67, -7.22, 39.06], [0.3, -5.7, 36.78], [0.68, -7.22, 34.59], [0.28, -5.67, 32.37], [0.84, -6.98, 29.92], [1.43, -4.61, 39.06], [1.05, -3.09, 36.78], [1.43, -4.61, 34.59], [1.07, -2.98, 32.41], [1.4, -4.44, 30.17], [-7.6, -2.0, 39.06], [-7.98, -0.48, 36.78], [-7.6, -2.0, 34.59], [-7.94, -0.48, 32.4], [1.25, -2.3, 28.61], [-1.96, -7.87, 39.06], [-2.33, -6.35, 36.78], [-1.95, -7.87, 34.59], [-2.42, -6.39, 32.33], [-1.91, -8.09, 30.08], [3.31, -6.56, 39.06], [-6.85, -5.04, 36.78], [3.31, -6.57, 34.59], [2.82, -4.97, 32.45], [3.39, -6.4, 28.82], [-5.72, -3.96, 39.06], [-6.1, -2.44, 36.78], [-5.72, -3.96, 34.59], [-6.11, -2.41, 32.08], [-5.74, -4.29, 30.21], [-3.84, -5.91, 39.06], [-4.21, -4.39, 36.78], [-3.84, -5.91, 34.59], [-4.34, -4.59, 32.46], [-3.62, -6.06, 29.74]], "relaxed_positions_A": [[1.74, -3.34, 8.37], [0.48, -3.97, 7.28], [-4.81, -4.04, 7.02], [-1.26, -5.64, 8.38], [-5.96, -5.86, 8.41], [-0.47, -4.42, 8.44], [-5.18, -4.5, 8.35], [-1.17, -3.16, 8.98], [-3.87, -7.63, 8.98], [0.85, -4.55, 9.51], [-4.12, -4.65, 9.47], [-1.2, -1.93, 10.2], [-3.58, -6.18, 10.16], [0.33, -1.72, 11.0], [-2.1, -5.99, 10.99], [-2.23, -2.43, 11.5], [-4.7, -6.68, 11.43], [1.26, -2.26, 12.07], [-3.62, -2.27, 12.08], [0.79, -3.62, 12.61], [-4.1, -3.62, 12.61], [-1.15, -5.51, 13.24], [-6.05, -5.51, 13.24], [-0.19, -4.24, 13.91], [-5.08, -4.24, 13.91], [-1.15, -2.96, 14.58], [-3.6, -7.2, 14.58], [0.79, -4.85, 15.21], [-4.1, -4.85, 15.21], [-1.13, -1.95, 15.72], [-3.57, -6.19, 15.72], [0.29, -1.74, 16.23], [-2.15, -5.98, 16.23], [-1.99, -2.48, 16.87], [-4.43, -6.72, 16.87], [1.32, -2.28, 17.54], [-3.57, -2.28, 17.54], [0.7, -3.76, 18.2], [-4.2, -3.76, 18.2], [-1.08, -5.36, 18.84], [-5.98, -5.36, 18.84], [-0.19, -4.24, 19.35], [-5.08, -4.24, 19.35], [-1.08, -3.11, 19.86], [-3.53, -7.35, 19.86], [0.7, -4.72, 20.49], [-4.2, -4.72, 20.49], [-1.13, -1.95, 21.16], [-3.57, -6.19, 21.16], [0.46, -1.76, 21.83], [-1.99, -5.99, 21.83], [-2.15, -2.49, 22.47], [-4.6, -6.73, 22.47], [1.32, -2.29, 22.98], [-3.57, -2.28, 22.98], [0.83, -3.64, 23.5], [-4.12, -3.61, 23.5], [-1.17, -5.46, 24.1], [-6.06, -5.48, 24.12], [-0.19, -4.21, 24.8], [-5.13, -4.18, 24.79], [-1.14, -2.86, 25.31], [-3.9, -7.3, 25.51], [0.66, -4.9, 26.16], [-4.14, -4.85, 26.08], [-1.01, -1.88, 26.48], [-3.74, -6.23, 26.61], [0.43, -1.72, 26.94], [-2.23, -6.22, 26.94], [-1.88, -2.45, 27.63], [-4.5, -6.56, 27.89], [-3.36, -1.93, 28.38], [4.19, -7.57, 8.37], [2.93, -8.21, 7.28], [-2.36, -8.27, 7.02], [-3.71, -1.41, 8.38], [-8.4, -1.63, 8.41], [-2.92, -0.18, 8.44], [-7.62, -0.27, 8.35], [1.28, -7.39, 8.98], [-6.31, -3.4, 8.98], [-1.59, -0.31, 9.51], [-6.57, -0.41, 9.47], [1.24, -6.17, 10.2], [-6.03, -1.94, 10.16], [2.77, -5.96, 11.0], [-4.55, -1.75, 10.99], [0.22, -6.67, 11.5], [-7.14, -2.45, 11.43], [3.71, -6.5, 12.07], [-1.18, -6.51, 12.08], [3.24, -7.86, 12.61], [-1.66, -7.86, 12.61], [-3.6, -1.27, 13.24], [-8.49, -1.27, 13.24], [-2.63, 0.0, 13.91], [-7.53, 0.0, 13.91], [1.29, -7.2, 14.58], [-6.05, -2.96, 14.58], [-1.66, -0.62, 15.21], [-6.55, -0.62, 15.21], [1.32, -6.19, 15.72], [-6.02, -1.95, 15.72], [2.74, -5.98, 16.23], [-4.6, -1.74, 16.23], [0.46, -6.72, 16.87], [-6.88, -2.48, 16.87], [3.76, -6.52, 17.54], [-1.13, -6.52, 17.54], [3.14, -7.99, 18.2], [-1.75, -7.99, 18.2], [-3.53, -1.12, 18.84], [-8.42, -1.12, 18.84], [-2.64, 0.0, 19.35], [-7.53, 0.0, 19.35], [1.36, -7.35, 19.86], [-5.98, -3.11, 19.86], [-1.75, -0.48, 20.49], [-6.64, -0.48, 20.49], [1.32, -6.19, 21.16], [-6.02, -1.95, 21.16], [2.9, -5.99, 21.83], [-4.43, -1.76, 21.83], [0.29, -6.73, 22.47], [-7.04, -2.49, 22.47], [-6.02, -6.51, 22.98], [-1.13, -6.5, 22.99], [3.26, -7.86, 23.46], [-1.68, -7.81, 23.59], [-3.6, -1.27, 24.12], [-8.46, -1.28, 24.14], [2.27, -8.45, 24.75], [-2.74, -8.43, 24.85], [1.26, -7.14, 25.27], [-6.02, -2.78, 25.44], [-1.63, -0.54, 26.07], [-6.55, -0.44, 26.32], [1.25, -6.26, 26.53], [-5.96, -1.91, 26.69], [2.62, -6.1, 27.13], [-4.49, -1.63, 27.06], [0.32, -7.0, 27.55], [-6.73, -2.46, 27.85], [-1.33, -7.52, 27.72], [-4.99, -1.36, 39.1], [-0.47, -8.31, 36.83], [-4.98, -1.36, 34.64], [-0.5, -8.28, 32.4], [-4.83, -1.25, 30.37], [-3.11, -3.31, 39.1], [-3.48, -1.79, 36.83], [-3.1, -3.31, 34.64], [-3.43, -1.84, 32.5], [-3.25, -3.54, 30.36], [-2.36, -0.7, 39.1], [2.16, -7.66, 36.83], [-2.35, -0.71, 34.64], [2.11, -7.66, 32.48], [-2.11, -0.26, 30.16], [-1.23, -5.27, 39.1], [-1.6, -3.75, 36.83], [-1.22, -5.27, 34.64], [-1.62, -3.76, 32.44], [-1.22, -5.28, 30.19], [-0.47, -2.66, 39.1], [-0.85, -1.14, 36.83], [-0.47, -2.66, 34.64], [-0.81, -1.05, 32.41], [-0.6, -2.67, 30.24], [-9.51, -0.05, 39.1], [-4.99, -7.01, 36.83], [-9.5, -0.05, 34.64], [-5.43, -6.85, 31.52], [-9.29, -0.3, 30.14], [0.65, -7.22, 39.1], [0.28, -5.7, 36.83], [0.66, -7.22, 34.64], [0.25, -5.69, 32.43], [0.78, -7.08, 30.13], [1.41, -4.62, 39.1], [1.03, -3.1, 36.83], [1.41, -4.62, 34.64], [1.04, -3.06, 32.42], [1.38, -4.52, 30.13], [-7.62, -2.01, 39.1], [-8.0, -0.49, 36.83], [-7.62, -2.01, 34.64], [-7.97, -0.52, 32.39], [1.27, -2.31, 28.62], [-1.98, -7.87, 39.1], [-2.35, -6.35, 36.83], [-1.97, -7.88, 34.64], [-2.43, -6.38, 32.37], [-1.94, -7.99, 30.11], [3.29, -6.57, 39.1], [-6.87, -5.05, 36.83], [3.29, -6.57, 34.64], [2.81, -5.04, 32.48], [3.32, -6.37, 28.91], [-5.74, -3.96, 39.1], [-6.12, -2.44, 36.83], [-5.74, -3.97, 34.64], [-6.13, -2.48, 32.31], [-5.79, -4.18, 30.22], [-3.86, -5.92, 39.1], [-4.23, -4.4, 36.83], [-3.86, -5.92, 34.64], [-4.32, -4.56, 32.49], [-3.72, -6.0, 29.76]], "largest_force_eV_per_A": 0.057}, "notes_on_the_results": {"known_limit": "Against measurements of liquid metals on crystals with a gap, this method's works of separation did worse than predicting no change. They are those of ideal, clean faces, and can be many times the measured ones, above all on diamond, SiC and nitrides. ", "warnings": ["AlPO₄'s bare levels, and so the dipole, are those of its partly filled plane, and may be far from a real surface's. So may the line-up, where the crystals hardly bond.", "The joined cell has rearranged, moving an atom of Al in AlPO₄ by 1.2 Å and an atom of Zn in Zn by 1.9 Å, and another search could end elsewhere.", "The crystals have begun to react or mix, and the values include that. These atoms have lost at least half of their shortest bonds to their own crystal, and are bonded to the other: 1 Zn of Zn (from Zn to O).", "Alone, the slab of AlPO₄ has rearranged, moving an atom of Al by 2.3 Å. Its bare levels are that slab's, and the work is measured against it."]}, "run_times": ["structure search with the learned potential PET-MAD and D3 (209 atoms): 1,048 s on 16 vCPUs (AMD EPYC).", "r²SCAN+rVV10 potentials and edges of a bulk crystal in our DFT code (18 atoms): 5 s on 16 vCPUs (AMD EPYC).", "HSE06 band edges of a bulk crystal in our DFT code (18 atoms): 13 s on 16 vCPUs (AMD EPYC).", "r²SCAN+rVV10 relaxation of a slab in our DFT code, 3 runs (65 to 209 atoms): 20 to 556 s each on 16 vCPUs (AMD EPYC).", "r²SCAN+rVV10 single point of a slab in our DFT code (209 atoms): 263 s on 60 vCPUs (Intel Xeon).", "r²SCAN+rVV10 single point of a slab in our DFT code, 2 runs (65 to 144 atoms): 27 to 130 s each on 16 vCPUs (AMD EPYC)."]}